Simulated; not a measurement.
{"series": "Single impacts of Ar at 35 eV on monoclinic HfO₂(-111), along the normal, aimed at a point 0.1 Å from the middle of the widest gap between the top atoms", "what_changes": "the surface's ending or coverage, and with it the atoms at the aim", "about": "These values are gathered from the members' own records, and the series may have further members that aren't given here. A pair of members is compared in the methods that have both. The methods disagree on it if two put it in opposite orders, each by more than any stated margin, and it's otherwise too close to tell if one is within that margin. Signs are counted likewise. A percentage is null where the mean size is within the margin. Agreement between methods doesn't show that they're right.", "quantities": [{"quantity": "the share of its energy that the projectile takes away, in %", "methods_and_checks": ["Each value is from one trajectory of a neutral atom into a slab at rest, by Born–Oppenheimer dynamics in VASP in the functional that is named. It hasn't been checked against measurements. The periodic cells are small, which can change what leaves and the damage. Such cells were tested against much larger ones with Ar, on a learned potential. Where either cell lost an atom off its top, both lost as many in about 70%. The counts of broken bonds differed by 28% of their mean. Bonds are judged by distance."], "members": [{"member": "bare monoclinic HfO₂(-111)", "note": "In r²SCAN: The Ar is reflected, and keeps 4.29 eV (12.3% of its energy). Nothing else leaves within 222 fs. Once relaxed, atoms of the slab that have moved by over 1 Å: 3 O (the deepest began 3.1 Å beneath the host's top), of which 2 took a like atom's place. The furthest move is 2.54 Å. Bonds between its remaining atoms that are broken: 5 Hf–O. New ones: 6 Hf–O (2.04 to 2.90 Å).", "r²SCAN": 12.3}, {"member": "fluorinated monoclinic HfO₂(-111), with 18.3 F per nm²", "note": "In r²SCAN: The Ar is reflected, and keeps 10.91 eV (31.2% of its energy). Nothing else leaves within 208 fs. Once relaxed, the slab's remaining atoms are within 0.5 Å of their places, and no bond between them is broken or new.", "r²SCAN": 31.2}]}, {"quantity": "the projectile's greatest depth beneath the top layer of Hf atoms, in Å", "methods_and_checks": ["Each value is from one trajectory of a neutral atom into a slab at rest, by Born–Oppenheimer dynamics in VASP in the functional that is named. It hasn't been checked against measurements. That layer's height is the one above which the slab at rest has about one such atom per 30 Å²."], "members": [{"member": "bare monoclinic HfO₂(-111)", "note": "Its highest Hf, which is bonded to 6 O, lies 0.3 Å above that layer, and its highest atom of any kind 1.2 Å.", "r²SCAN": 0.12}, {"member": "fluorinated monoclinic HfO₂(-111), with 18.3 F per nm²", "note": "Its highest Hf, which is bonded to 3 O and 5 F, lies 0.3 Å above that layer, and its highest atom of any kind 2.1 Å.", "r²SCAN": -1.19}]}, {"quantity": "the greatest kinetic energy of any of the slab's atoms, in eV", "methods_and_checks": ["Each value is from one trajectory of a neutral atom into a slab at rest, by Born–Oppenheimer dynamics in VASP in the functional that is named. It hasn't been checked against measurements."], "members": [{"member": "bare monoclinic HfO₂(-111)", "r²SCAN": 6.39}, {"member": "fluorinated monoclinic HfO₂(-111), with 18.3 F per nm²", "r²SCAN": 10.75}]}, {"quantity": "the potential energy at the step with the greatest force on the projectile, in eV", "methods_and_checks": ["Single points in VASP on structures from one r²SCAN trajectory for each member, counted from the slab at rest and the projectile far away. All the methods share those structures, and what an impact leaves is partly chance, so their agreement doesn't make a jump between members a trend. No such energy has been checked against a measurement."], "members": [{"member": "bare monoclinic HfO₂(-111)", "r²SCAN": 17.42, "r²SCAN+rVV10": 17.16, "PBEsol": 16.31, "RPBE": 18.34}, {"member": "fluorinated monoclinic HfO₂(-111), with 18.3 F per nm²", "r²SCAN": 25.3, "r²SCAN+rVV10": 25.07, "PBEsol": 24.37, "RPBE": 26.31}], "agreement": {"margin": 0.2, "all methods": {"on_each_member's_sign": {"agree": 2, "disagree": 0}, "on_each_pair's_order": {"agree": 1, "disagree": 0}}, "r²SCAN+rVV10 against r²SCAN": {"on_each_member's_sign": {"agree": 2, "disagree": 0}, "on_each_pair's_order": {"agree": 1, "disagree": 0}, "mean_difference": -0.245, "mean_absolute_difference_as_percent_of_the_mean_size": 1.1, "mean_absolute_difference_in_changes_between_members_as_percent_of_their_mean_size": 0.4}, "PBEsol against r²SCAN": {"on_each_member's_sign": {"agree": 2, "disagree": 0}, "on_each_pair's_order": {"agree": 1, "disagree": 0}, "mean_difference": -1.02, "mean_absolute_difference_as_percent_of_the_mean_size": 4.8, "mean_absolute_difference_in_changes_between_members_as_percent_of_their_mean_size": 2.3}, "RPBE against r²SCAN": {"on_each_member's_sign": {"agree": 2, "disagree": 0}, "on_each_pair's_order": {"agree": 1, "disagree": 0}, "mean_difference": 0.965, "mean_absolute_difference_as_percent_of_the_mean_size": 4.5, "mean_absolute_difference_in_changes_between_members_as_percent_of_their_mean_size": 1.1}}}, {"quantity": "the lasting energy of the relaxed slab and of all that left it, in eV", "methods_and_checks": ["Single points in VASP on structures from one r²SCAN trajectory for each member, counted from the slab at rest and the projectile far away. All the methods share those structures, and what an impact leaves is partly chance, so their agreement doesn't make a jump between members a trend. No such energy has been checked against a measurement. The periodic cells are small, which can change what leaves and the damage. Such cells were tested against much larger ones with Ar, on a learned potential. Where either cell lost an atom off its top, both lost as many in about 70%. The counts of broken bonds differed by 28% of their mean. Bonds are judged by distance."], "members": [{"member": "bare monoclinic HfO₂(-111)", "r²SCAN": 2.73, "r²SCAN+rVV10": 2.65, "PBEsol": 2.49, "RPBE": 2.85}, {"member": "fluorinated monoclinic HfO₂(-111), with 18.3 F per nm²", "r²SCAN": 0.04, "r²SCAN+rVV10": 0.06, "PBEsol": 0.04, "RPBE": -0.09}], "agreement": {"margin": 0.3, "all methods": {"on_each_member's_sign": {"agree": 1, "disagree": 0, "too_close_to_tell": 1}, "on_each_pair's_order": {"agree": 1, "disagree": 0}}, "r²SCAN+rVV10 against r²SCAN": {"on_each_member's_sign": {"agree": 1, "disagree": 0, "too_close_to_tell": 1}, "on_each_pair's_order": {"agree": 1, "disagree": 0}, "mean_difference": -0.03, "mean_absolute_difference_as_percent_of_the_mean_size": 3.6, "mean_absolute_difference_in_changes_between_members_as_percent_of_their_mean_size": 3.7}, "PBEsol against r²SCAN": {"on_each_member's_sign": {"agree": 1, "disagree": 0, "too_close_to_tell": 1}, "on_each_pair's_order": {"agree": 1, "disagree": 0}, "mean_difference": -0.12, "mean_absolute_difference_as_percent_of_the_mean_size": 8.7, "mean_absolute_difference_in_changes_between_members_as_percent_of_their_mean_size": 8.9}, "RPBE against r²SCAN": {"on_each_member's_sign": {"agree": 1, "disagree": 0, "too_close_to_tell": 1}, "on_each_pair's_order": {"agree": 1, "disagree": 0}, "mean_difference": -0.005, "mean_absolute_difference_as_percent_of_the_mean_size": 9.0, "mean_absolute_difference_in_changes_between_members_as_percent_of_their_mean_size": 9.3}}}]}